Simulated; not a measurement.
{"material": "Pm-3m HfRu(110) on I4₁/a SrAu₂O₄(112)", "family": "metals on semiconductors and insulators", "design": {"substrate": "SrAu2O4", "film": "HfRu", "fit": 1}, "method": "One abrupt interface between two stoichiometric slabs in vacuum, at 0 K, with the film strained to the substrate. Indices are on the axes of each space group's standard setting. Each crystal was relaxed beforehand in r²SCAN+rVV10 in VASP. The learned potential PET-MAD ranked its faces and endings, and with D3 chose the arrangement, and but for magnetic metals and some other magnets set the film's thinning and inner displacements and each slab's far face, which DFT holds as they are. r²SCAN+rVV10 in our DFT code (PAW, 480 eV, dipole correction) relaxed up to 6 Å on each side of the interface, and the same atoms of each slab alone, for up to three pairs of endings. The values are those of the pair with the highest work of separation less the cost of its two cuts, which is the potential's less what the bare slabs gain in DFT. Band edges are those of the unstrained bulk crystals in HSE06, plus any spin–orbit shift from r²SCAN in VASP, lined up by the atoms' potentials in each slab's middle, and followed to the interface along any field there.", "check_against_measurements": {"summary": "The barriers were compared with published measurements on 249 pairs, whatever face was measured and with a pair's two barriers related by its measured gap, and were 0.45 eV off for electrons and 0.53 for holes (root mean square), with the largest misses on wide gaps. Their differences between two substrates under one metal beat predicting none, though for electrons only narrowly without the gaps of over 5 eV, but those between two metals on one substrate didn't: they were 0.44 eV off against 0.38, though 70% of those measured at 0.2 eV or more had the right sign. The works were compared with those of 62 pairs, mostly from liquid drops on ceramics or glass and then raised by 28% (the median by which the solid metals' calculated surface energies exceed their liquids' measured surface tensions), and were 0.76 J/m² too high on average, most of all on nitrides, SiC and diamond, and their differences were worse than predicting none (1.04 against 0.54 J/m²). The dipole is unchecked. Where two metals' barriers were calculated to differ by 0.65 eV or more, the measured difference was typically a third of that, so a ranking of metals is the calculation's, and may not hold in real contacts. The 25 electron barriers that were calculated at 0.6 eV or less, with 1.5 eV or more for holes, were 0.5 eV too low on average. About a fifth of the library was added after this comparison: most of its magnets, ordered alloys and semimetals, every crystal of over 24 atoms, and those with Pr, Nd or a noble gas. Eleven electron barriers with those metals, seven of them Cr's, were then 0.77 eV off, or 0.43 without Cr on BN, which was 2.2 eV too low. Three more were stopped unfinished.", "properties": {"electron barrier": {"bar": "missed, with an error in a change of substrate of 0.63 eV, against a bar of 0.40 and 1.31 for predicting no change", "least_change_taken_as_resolved": "0.65 eV"}, "hole barrier": {"bar": "missed, with an error in a change of substrate of 0.80 eV, against a bar of 0.40 and 1.71 for predicting no change", "least_change_taken_as_resolved": "0.8 eV"}}, "failed": {"a barrier's change between two metals on one substrate": "an error of 0.44 eV, against a bar of 0.40 and 0.38 for predicting no change", "work of separation": "an error in a change of 1.04 J/m², against a bar of 0.45 and 0.54 for predicting no change"}}, "known_limit": "Against measurements of liquid metals on crystals with a gap, this method's works of separation did worse than predicting no change. They are those of ideal, clean faces, and can be many times the measured ones, above all on diamond, SiC and nitrides. Our DFT code often warns that a k-mesh, which is shifted off Γ, lacks the crystal's symmetry. For 107 bulk crystals with that warning, the HSE06 gaps were within 0.1 eV of VASP's. Its effect on the slabs is untested.", "warnings": ["Nothing tests how far the two crystals would react in time, or whether this interface could be grown. Other faces, endings or oxygen contents can give very different values."], "caution": "Some of these results are doubtful; see the notes after them.", "substrate": {"formula": "SrAu2O4", "space_group": "I4_1/a", "lattice_lengths_A": [6.176, 6.176, 10.201], "face": "(112)", "cells_in_the_ending": 1, "outer_planes_before_relaxing": "AuO, O at 0.5 Å, O at 0.9 Å, Sr₂Au₂O₂ at 1.7 Å (the cut goes through a plane of Au₂O₂, and leaves it partly filled, with AuO)", "on_the_relaxed_bare_face": "each element's outermost atom lies at a depth of 0.0 Å for O, 0.5 Å for Au and 1.6 Å for Sr", "hse06_gap_eV": 3.13, "r2scan_rvv10_gap_without_spin_orbit_coupling_eV": 1.93, "spin_orbit_coupling_included": true, "bare_ionisation_energy_eV": 7.63, "bare_electron_affinity_eV": 4.5}, "film": {"formula": "HfRu", "space_group": "Pm-3m", "lattice_lengths_A": [3.219, 3.219, 3.219], "face": "(110)", "cells_in_the_ending": 1, "outer_planes_before_relaxing": "HfRu, HfRu at 2.3 Å", "on_the_relaxed_bare_face": "each element's outermost atom lies at a depth of 0.0 Å for Hf and 0.2 Å for Ru", "note": "The lattice lengths are the unstrained crystal's, and the bare levels the strained film's.", "bare_work_function_eV": 4.48}, "fit": "4 cells of HfRu(110) on 1 of SrAu₂O₄(112), with [001] along [11-1], in 58.6 Å² and 132 atoms; the film is strained by +4.3% and −4.1% in the plane and +0.5% along its normal", "values": {"electron_barrier_eV": 2.05, "hole_barrier_eV": 1.08, "work_of_separation_J_per_m2": 5.92, "shortest_distance_across_A": 1.91, "interface_dipole_eV": -2.06}, "standard_errors": {}, "definitions": {"electron_barrier_eV": "The substrate's conduction edge less the Fermi level.", "hole_barrier_eV": "The Fermi level less the substrate's valence edge.", "work_of_separation_J_per_m2": "The energy to part the interface into two relaxed slabs, with the film still strained.", "shortest_distance_across_A": "The shortest distance between an atom of the substrate and one of the film.", "interface_dipole_eV": "How far joining raises the film's levels against the substrate's, from where a common vacuum level puts them."}, "search": ["the learned potential PET-MAD, with D3's dispersion, relaxed 32 placings, and has a work of separation of 6.01 J/m² for this one", "SrAu₂O₄ ends, before relaxing and in one cell of its face, in AuO, O at 0.5 Å, O at 0.9 Å, Sr₂Au₂O₂ at 1.7 Å (the cut goes through a plane of Au₂O₂, and leaves it partly filled, with AuO)", "HfRu ends, before relaxing and in one cell of its face, in HfRu, HfRu at 2.3 Å"], "other_endings": [], "bonding": "shortest distance across 1.91 Å (Hf–O, the film's atom first); contacts within 1.17 times their covalent radii and 0.7 Å of both atoms' shortest: Hf–O 17.1 per nm² at 1.91–2.58 Å, Ru–O 8.5 per nm² at 2.02–2.16 Å, Hf–Au 1.7 per nm² at 2.60 Å, Ru–Au 6.8 per nm² at 2.70–2.91 Å", "structure": {"cell_A": [[6.714, 0.0, 0.0], [0.0, 8.734, 0.0], [0.0, 0.0, 46.08]], "symbols": "Au O O O O Sr Sr Au Au O O O O Au Au O O O O Sr Sr Au Au O O O O Au Au O O O O Sr Sr Au Au O O O O Au Au O O O O Sr Sr Au Au O O O O Au Au O O O O Sr Sr Au Au O O O O Au Au O O O O Sr Sr Au Au O O O O Au Hf Ru Hf Ru Hf Ru Hf Ru Hf Ru Hf Ru Hf Ru Hf Ru Hf Ru Hf Ru Hf Ru Hf Ru Hf Ru Hf Ru Hf Ru Hf Ru Hf Ru Hf Ru Hf Ru Hf Ru Hf Ru Hf Ru Hf Ru Hf Ru", "substrate_atoms": 84, "positions_from_the_learned_potential_A": [[2.61, 5.67, 6.89], [3.78, 4.12, 6.58], [4.52, 0.53, 7.2], [6.04, 6.73, 7.42], [1.69, 4.52, 8.2], [2.65, 2.08, 8.0], [5.8, 4.29, 8.06], [1.0, 7.52, 8.11], [4.37, 7.58, 8.12], [0.13, 1.97, 8.36], [2.68, 8.35, 8.87], [4.19, 5.89, 9.31], [4.53, 2.78, 9.69], [5.75, 1.17, 9.78], [2.31, 5.42, 9.89], [0.12, 8.26, 9.9], [0.45, 4.97, 10.44], [2.07, 2.49, 10.71], [4.68, 0.35, 11.33], [5.44, 6.61, 11.41], [2.1, 0.03, 11.4], [3.75, 3.28, 11.46], [0.39, 3.28, 11.48], [2.84, 6.27, 11.61], [5.43, 4.07, 12.23], [0.32, 1.6, 12.57], [0.7, 7.13, 13.02], [1.81, 5.46, 13.12], [5.17, 1.09, 13.12], [2.92, 3.78, 13.22], [3.3, 0.58, 13.67], [4.91, 6.85, 14.01], [0.79, 4.66, 14.66], [1.55, 2.18, 14.78], [4.91, 4.37, 14.78], [6.59, 7.64, 14.78], [3.23, 7.64, 14.78], [5.67, 1.89, 14.9], [1.55, 8.44, 15.55], [3.16, 5.97, 15.89], [3.54, 2.77, 16.34], [4.65, 1.09, 16.44], [1.29, 5.46, 16.44], [5.76, 8.15, 16.54], [6.14, 4.95, 16.99], [1.03, 2.48, 17.33], [3.63, 0.3, 17.98], [4.39, 6.55, 18.1], [1.03, -0.0, 18.1], [2.71, 3.28, 18.1], [6.07, 3.28, 18.1], [1.79, 6.25, 18.22], [4.39, 4.07, 18.87], [6.0, 1.6, 19.21], [6.38, 7.13, 19.66], [0.78, 5.46, 19.76], [4.13, 1.09, 19.76], [1.88, 3.78, 19.86], [2.27, 0.58, 20.31], [3.87, 6.85, 20.65], [6.4, 4.72, 21.25], [0.51, 2.37, 21.6], [3.9, 4.36, 21.37], [5.55, 7.65, 21.38], [2.2, 7.63, 21.38], [4.59, 1.98, 21.49], [0.52, 8.47, 22.08], [2.21, 5.93, 22.48], [2.6, 2.97, 23.26], [3.59, 1.22, 23.03], [0.48, 5.64, 23.48], [4.68, 8.23, 23.08], [5.66, 5.91, 24.8], [6.2, 2.22, 23.95], [2.56, 0.32, 24.52], [3.32, 6.71, 24.48], [0.1, 8.7, 24.46], [2.01, 3.49, 25.42], [5.98, 3.07, 25.75], [1.14, 6.54, 26.49], [3.95, 6.07, 26.84], [0.8, 0.66, 26.82], [5.73, 7.73, 27.45], [3.86, 1.38, 25.83], [2.39, 3.41, 39.5], [4.07, 5.59, 39.28], [2.39, 5.59, 37.18], [4.06, 3.41, 37.12], [2.39, 3.41, 34.83], [4.06, 5.59, 34.83], [2.38, 5.57, 32.53], [4.07, 3.41, 32.54], [2.4, 3.42, 30.21], [4.02, 5.57, 30.27], [2.3, 5.49, 27.8], [4.13, 3.36, 27.93], [2.39, 7.77, 39.5], [4.07, 1.22, 39.28], [2.39, 1.22, 37.18], [4.06, 7.77, 37.12], [2.39, 7.77, 34.83], [4.06, 1.22, 34.83], [2.39, 1.24, 32.53], [4.09, 7.77, 32.55], [2.4, 7.76, 30.32], [4.1, 1.23, 30.24], [2.35, 1.26, 27.97], [3.82, 7.77, 28.16], [5.75, 3.41, 39.5], [0.71, 5.59, 39.28], [5.75, 5.59, 37.18], [0.71, 3.41, 37.12], [5.74, 3.41, 34.83], [0.71, 5.59, 34.83], [5.75, 5.58, 32.48], [0.7, 3.4, 32.54], [5.73, 3.48, 30.08], [0.74, 5.57, 30.25], [5.96, 5.71, 26.7], [0.71, 3.41, 28.01], [5.75, 7.77, 39.5], [0.71, 1.22, 39.28], [5.75, 1.22, 37.18], [0.71, 7.77, 37.12], [5.74, 7.77, 34.83], [0.71, 1.22, 34.83], [5.74, 1.23, 32.46], [0.68, 7.77, 32.56], [5.74, 7.67, 30.09], [0.68, 1.23, 30.26], [5.78, 1.13, 27.82], [0.96, 7.76, 28.2]], "relaxed_positions_A": [[2.61, 5.67, 6.89], [3.78, 4.12, 6.58], [4.52, 0.53, 7.2], [6.04, 6.73, 7.42], [1.69, 4.52, 8.2], [2.65, 2.08, 8.0], [5.8, 4.29, 8.06], [1.0, 7.52, 8.11], [4.37, 7.58, 8.12], [0.13, 1.97, 8.36], [2.68, 8.35, 8.87], [4.19, 5.89, 9.31], [4.53, 2.78, 9.69], [5.75, 1.17, 9.78], [2.31, 5.42, 9.89], [0.12, 8.26, 9.9], [0.45, 4.97, 10.44], [2.07, 2.49, 10.71], [4.68, 0.35, 11.33], [5.44, 6.61, 11.41], [2.1, 0.03, 11.4], [3.75, 3.28, 11.46], [0.39, 3.28, 11.48], [2.84, 6.27, 11.61], [5.43, 4.07, 12.23], [0.32, 1.6, 12.57], [0.7, 7.13, 13.02], [1.81, 5.46, 13.12], [5.17, 1.09, 13.12], [2.92, 3.78, 13.22], [3.3, 0.58, 13.67], [4.91, 6.85, 14.01], [0.79, 4.66, 14.66], [1.55, 2.18, 14.78], [4.91, 4.37, 14.78], [6.59, 7.64, 14.78], [3.23, 7.64, 14.78], [5.67, 1.89, 14.9], [1.55, 8.44, 15.55], [3.16, 5.97, 15.89], [3.54, 2.77, 16.34], [4.65, 1.09, 16.44], [1.29, 5.46, 16.44], [5.76, 8.15, 16.54], [6.14, 4.95, 16.99], [1.03, 2.48, 17.33], [3.63, 0.3, 17.98], [4.39, 6.55, 18.1], [1.03, 0.0, 18.1], [2.71, 3.28, 18.1], [6.07, 3.28, 18.1], [1.79, 6.25, 18.22], [4.39, 4.07, 18.87], [6.0, 1.6, 19.21], [6.38, 7.13, 19.66], [0.78, 5.46, 19.76], [4.13, 1.09, 19.76], [1.88, 3.78, 19.86], [2.27, 0.58, 20.31], [3.87, 6.85, 20.65], [6.42, 4.72, 21.27], [0.52, 2.34, 21.54], [3.91, 4.35, 21.34], [5.56, 7.65, 21.38], [2.21, 7.63, 21.37], [4.62, 1.97, 21.5], [0.53, 8.46, 22.08], [2.22, 5.91, 22.45], [2.61, 2.96, 23.24], [3.61, 1.22, 23.03], [0.51, 5.61, 23.47], [4.71, 8.25, 23.09], [5.66, 5.87, 24.8], [6.28, 2.23, 23.96], [2.59, 0.31, 24.52], [3.34, 6.71, 24.42], [0.14, 8.7, 24.45], [1.99, 3.56, 25.32], [5.97, 3.07, 25.74], [1.09, 6.54, 26.51], [3.9, 6.14, 26.8], [0.78, 0.7, 26.83], [5.71, 7.75, 27.5], [3.81, 1.42, 25.84], [2.38, 3.4, 39.46], [4.06, 5.58, 39.24], [2.38, 5.58, 37.14], [4.05, 3.4, 37.08], [2.37, 3.4, 34.79], [4.05, 5.58, 34.79], [2.37, 5.56, 32.51], [4.06, 3.39, 32.52], [2.38, 3.42, 30.2], [4.01, 5.56, 30.27], [2.28, 5.48, 27.78], [4.07, 3.32, 27.93], [2.38, 7.76, 39.46], [4.06, 1.21, 39.24], [2.38, 1.21, 37.14], [4.05, 7.76, 37.08], [2.37, 7.76, 34.79], [4.05, 1.21, 34.79], [2.38, 1.23, 32.5], [4.07, 7.76, 32.54], [2.38, 7.73, 30.31], [4.08, 1.23, 30.25], [2.36, 1.22, 28.0], [3.8, 7.76, 28.17], [5.74, 3.4, 39.46], [0.7, 5.58, 39.24], [5.73, 5.58, 37.14], [0.69, 3.4, 37.08], [5.73, 3.4, 34.79], [0.69, 5.58, 34.79], [5.73, 5.57, 32.46], [0.69, 3.39, 32.52], [5.72, 3.48, 30.04], [0.73, 5.55, 30.25], [5.92, 5.72, 26.69], [0.78, 3.37, 27.95], [5.74, 7.76, 39.46], [0.7, 1.21, 39.24], [5.73, 1.21, 37.14], [0.69, 7.76, 37.08], [5.73, 7.76, 34.79], [0.69, 1.21, 34.79], [5.73, 1.22, 32.43], [0.67, 7.76, 32.53], [5.73, 7.67, 30.08], [0.66, 1.22, 30.27], [5.75, 1.14, 27.81], [0.94, 7.78, 28.21]], "largest_force_eV_per_A": 0.034}, "notes_on_the_results": {"warnings": ["The slab of SrAu₂O₄ carries a field, by which its levels are put 0.15 eV lower at the interface than in its middle. The values are less sure for that.", "Alone, the slab of SrAu₂O₄ has states deep in its gap, as a face that isn't fully reconstructed does. Its bare levels, the dipole and the work may therefore be far from a real surface's, and so may the line-up where the crystals hardly bond.", "The joined cell has rearranged, moving an atom of O in SrAu₂O₄ by 2.9 Å and an atom of Hf in HfRu by 1.3 Å, and another search could end elsewhere.", "The crystals have begun to react or mix, and the values include that. These atoms have lost at least half of their shortest bonds to their own crystal, and are bonded to the other: 4 O of SrAu₂O₄ (from Au to Hf), 2 Au of SrAu₂O₄ (from O to Ru), 1 O of SrAu₂O₄ (from Sr to Ru) and 1 Au of SrAu₂O₄ (from O to Hf).", "Alone, the slab of SrAu₂O₄ has rearranged, moving an atom of O by 1.2 Å. Its bare levels are that slab's, and the work is measured against it."]}, "run_times": ["structure search with the learned potential PET-MAD and D3 (132 atoms): 482 s on 16 vCPUs (AMD EPYC).", "r²SCAN+rVV10 potentials and edges of a bulk crystal in our DFT code (14 atoms): 7 s on 16 vCPUs (AMD EPYC).", "HSE06 band edges of a bulk crystal in our DFT code (14 atoms): 14 s on 16 vCPUs (AMD EPYC).", "r²SCAN+rVV10 relaxation of a slab in our DFT code, 3 runs (48 to 132 atoms): 43 to 564 s each on 16 vCPUs (AMD EPYC, Intel Xeon).", "r²SCAN+rVV10 single point of a slab in our DFT code, 3 runs (48 to 132 atoms): 59 to 843 s each on 16 vCPUs (AMD EPYC, Intel Xeon)."]}